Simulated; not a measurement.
{"material": "Fm-3m NiSi₂(111) on Fm-3m Rb₂SnCl₆(110)", "family": "metals on semiconductors and insulators", "design": {"substrate": "Rb2SnCl6", "film": "NiSi2", "fit": 1}, "method": "One abrupt interface between two stoichiometric slabs in vacuum, at 0 K, with the film strained to the substrate. Each crystal was relaxed beforehand in r²SCAN+rVV10 in VASP. The learned potential PET-MAD ranked its faces and endings, and with D3 chose the arrangement, and but for a ferromagnet set the film's thinning and inner displacements and each slab's far face, which DFT holds as they are. r²SCAN+rVV10 in our DFT code (PAW, 480 eV, dipole correction) relaxed up to 6 Å on each side of the interface, and the same atoms of each slab alone, for up to three pairs of endings. The values are those of the pair with the highest work of separation less what its two cuts cost in the potential. Band edges are those of the unstrained bulk crystals in HSE06, plus any spin–orbit shift from r²SCAN in VASP, lined up by the atoms' potentials in each slab's middle, and followed to the interface along any field there.", "check_against_measurements": {"summary": "The barriers were compared with published measurements on 249 pairs, whatever face was measured and with a pair's two barriers related by its measured gap, and were 0.45 eV off for electrons and 0.53 for holes (root mean square), with the largest misses on wide gaps. Their differences between two substrates under one metal beat predicting none, though for electrons only narrowly without the gaps of over 5 eV, but those between two metals on one substrate didn't: they were 0.44 eV off against 0.38, though 70% of those measured at 0.2 eV or more had the right sign. The works were compared with those of 62 pairs, mostly from liquid drops on ceramics or glass and then raised by 28% (the median by which the solid metals' calculated surface energies exceed their liquids' measured surface tensions), and were 0.76 J/m² too high on average, most of all on nitrides, SiC and diamond, and their differences were worse than predicting none (1.04 against 0.54 J/m²). The dipole is unchecked. Where two metals' barriers were calculated to differ by 0.65 eV or more, the measured difference was typically a third of that, so a ranking of metals is the calculation's, and may not hold in real contacts. The 25 electron barriers that were calculated at 0.6 eV or less, with 1.5 eV or more for holes, were 0.5 eV too low on average. About a fifth of the library was added after this comparison: most of its magnets, ordered alloys and semimetals, every crystal of over 24 atoms, and those with Pr, Nd or a noble gas. Eleven electron barriers with those metals, seven of them Cr's, were then 0.77 eV off, or 0.43 without Cr on BN, which was 2.2 eV too low. Three more were stopped unfinished.", "properties": {"electron barrier": {"bar": "missed, with an error in a change of substrate of 0.63 eV, against a bar of 0.40 and 1.31 for predicting no change", "least_change_taken_as_resolved": "0.65 eV"}, "hole barrier": {"bar": "missed, with an error in a change of substrate of 0.80 eV, against a bar of 0.40 and 1.71 for predicting no change", "least_change_taken_as_resolved": "0.8 eV"}}, "failed": {"a barrier's change between two metals on one substrate": "an error of 0.44 eV, against a bar of 0.40 and 0.38 for predicting no change", "work of separation": "an error in a change of 1.04 J/m², against a bar of 0.45 and 0.54 for predicting no change"}}, "warnings": ["Nothing tests whether the two crystals would react, or whether this interface could be grown. Other faces, endings or oxygen contents can give very different values."], "caution": "Some of these results are doubtful; see the notes after them.", "substrate": {"formula": "Rb2SnCl6", "space_group": "Fm-3m", "lattice_lengths_A": [10.023, 10.023, 10.023], "face": "(110)", "cells_in_the_ending": 1, "outer_planes_before_relaxing": "Cl₂, Rb₂SnCl₂ at 1.7 Å", "hse06_gap_eV": 3.78, "spin_orbit_coupling_included": true, "bare_ionisation_energy_eV": 8.23, "bare_electron_affinity_eV": 4.45}, "film": {"formula": "NiSi2", "space_group": "Fm-3m", "lattice_lengths_A": [5.375, 5.375, 5.375], "face": "(111)", "cells_in_the_ending": 1, "outer_planes_before_relaxing": "Si, Ni at 0.8 Å, Si at 1.6 Å", "bare_work_function_eV": 4.77}, "fit": "11 cells of NiSi₂(111) on 2 of Rb₂SnCl₆(110), with [2-31] along [001], in 142.1 Å² and 240 atoms; the film is strained by +4.9% and −1.6% in the plane and −0.9% along its normal", "values": {"electron_barrier_eV": 0.12, "hole_barrier_eV": 3.65, "work_of_separation_J_per_m2": 0.52, "shortest_distance_across_A": 2.14, "interface_dipole_eV": 0.19}, "standard_errors": {"electron_barrier_eV": 0.2, "hole_barrier_eV": 0.2}, "definitions": {"electron_barrier_eV": "The substrate's conduction edge less the Fermi level.", "hole_barrier_eV": "The Fermi level less the substrate's valence edge.", "work_of_separation_J_per_m2": "The energy to part the interface into two relaxed slabs, with the film still strained.", "shortest_distance_across_A": "The shortest distance between an atom of the substrate and one of the film.", "interface_dipole_eV": "How far joining raises the film's levels against the substrate's, from where a common vacuum level puts them.", "standard_errors": "Rough allowances for tied endings, a field in a slab or charge in r²SCAN's bands. They aren't statistical, and leave out the method's own error."}, "search": ["the learned potential PET-MAD, with D3's dispersion, relaxed 32 placings, and has a work of separation of 0.60 J/m² for this one", "Rb₂SnCl₆ ends, before relaxing and in one cell of its face, in Cl₂, Rb₂SnCl₂ at 1.7 Å", "NiSi₂ ends, before relaxing and in one cell of its face, in Si, Ni at 0.8 Å, Si at 1.6 Å"], "other_endings": [], "bonding": "shortest distance across 2.14 Å (Si–Cl, the film's atom first); contacts within 1.17 times their covalent radii and 0.7 Å of both atoms' shortest: Si–Cl 4.2 per nm² at 2.14–2.18 Å, Si–Rb 1.4 per nm² at 3.62–3.69 Å", "structure": {"cell_A": [[0.0, 10.023, 0.0], [-14.174, 0.0, 0.0], [0.0, 0.0, 48.0]], "symbols": "Cl Cl Rb Rb Sn Cl Cl Cl Cl Cl Cl Rb Rb Sn Cl Cl Cl Cl Cl Cl Rb Rb Sn Cl Cl Cl Cl Cl Cl Rb Rb Sn Cl Cl Cl Cl Cl Cl Rb Rb Sn Cl Cl Cl Cl Cl Cl Rb Rb Sn Cl Cl Cl Cl Cl Cl Rb Rb Sn Cl Cl Cl Cl Cl Cl Rb Rb Sn Cl Cl Cl Cl Cl Cl Rb Rb Sn Cl Cl Cl Cl Cl Cl Rb Rb Sn Cl Cl Cl Cl Cl Cl Rb Rb Sn Cl Cl Cl Cl Cl Cl Rb Rb Sn Cl Cl Cl Cl Si Ni Si Si Ni Si Si Ni Si Si Ni Si Si Ni Si Si Ni Si Si Ni Si Si Ni Si Si Ni Si Si Ni Si Si Ni Si Si Ni Si Si Ni Si Si Ni Si Si Ni Si Si Ni Si Si Ni Si Si Ni Si Si Ni Si Si Ni Si Si Ni Si Si Ni Si Si Ni Si Si Ni Si Si Ni Si Si Ni Si Si Ni Si Si Ni Si Si Ni Si Si Ni Si Si Ni Si Si Ni Si Si Ni Si Si Ni Si Si Ni Si Si Ni Si Si Ni Si Si Ni Si Si Ni Si Si Ni Si Si Ni Si Si Ni Si Si Ni Si Si Ni Si", "substrate_atoms": 108, "positions_from_the_learned_potential_A": [[-5.33, 5.02, 6.85], [-1.76, 5.01, 6.86], [-7.09, 7.34, 8.71], [-7.09, 2.68, 8.7], [-3.55, 5.01, 8.48], [-3.55, 2.56, 8.56], [-3.54, 7.46, 8.56], [-1.85, 5.01, 10.3], [-5.24, 5.01, 10.3], [-1.71, 0.0, 10.35], [-5.38, 10.02, 10.34], [-3.54, 2.52, 12.09], [-3.54, 7.5, 12.09], [-7.09, 0.0, 12.1], [-7.09, 7.58, 12.11], [-7.08, 2.45, 12.12], [-5.36, 10.02, 13.82], [-1.73, 10.02, 13.82], [-5.27, 5.01, 13.91], [-1.82, 5.01, 13.91], [-7.09, 7.52, 15.64], [-7.09, 2.51, 15.64], [-3.54, 5.01, 15.64], [-3.54, 2.57, 15.64], [-3.54, 7.45, 15.64], [-1.82, 5.01, 17.37], [-5.27, 5.01, 17.37], [-1.73, 10.02, 17.46], [-5.36, 10.02, 17.46], [-3.54, 2.51, 19.18], [-3.54, 7.52, 19.18], [-7.09, 0.0, 19.18], [-7.09, 7.58, 19.18], [-7.09, 2.44, 19.18], [-5.36, 0.0, 20.91], [-1.73, 0.0, 20.91], [-5.27, 5.01, 21.0], [-1.82, 5.01, 21.0], [-7.12, 7.4, 22.48], [-7.07, 2.52, 22.76], [-3.54, 5.03, 22.74], [-3.56, 2.62, 22.86], [-3.57, 7.5, 22.59], [-1.84, 5.2, 24.54], [-5.28, 5.16, 24.52], [-1.52, 0.06, 24.46], [-4.9, 1.09, 26.44], [-3.48, 3.85, 27.2], [-3.71, 8.09, 25.7], [-7.07, 0.23, 27.34], [-7.04, 8.41, 25.55], [-6.67, 4.16, 28.4], [-5.41, 7.66, 28.47], [-1.84, 8.46, 28.5], [-12.41, 5.02, 6.85], [-8.85, 5.01, 6.86], [-14.17, 7.34, 8.71], [-0.0, 2.68, 8.7], [-10.63, 5.01, 8.48], [-10.64, 2.56, 8.56], [-10.63, 7.46, 8.56], [-8.94, 5.01, 10.3], [-12.33, 5.01, 10.3], [-8.8, 0.0, 10.35], [-12.47, 10.02, 10.34], [-10.63, 2.52, 12.09], [-10.63, 7.5, 12.09], [-14.17, 0.0, 12.1], [-0.01, 7.58, 12.11], [-14.17, 2.45, 12.12], [-12.45, 10.02, 13.82], [-8.81, 10.02, 13.82], [-12.36, 5.01, 13.91], [-8.9, 5.01, 13.91], [0.0, 7.52, 15.64], [0.0, 2.51, 15.64], [-10.63, 5.01, 15.64], [-10.63, 2.57, 15.64], [-10.63, 7.45, 15.64], [-8.9, 5.01, 17.37], [-12.36, 5.01, 17.37], [-8.81, 10.02, 17.46], [-12.45, 10.02, 17.46], [-10.63, 2.51, 19.18], [-10.63, 7.52, 19.18], [0.0, 0.0, 19.18], [0.0, 7.58, 19.18], [0.0, 2.44, 19.18], [-12.45, 0.0, 20.91], [-8.81, 0.0, 20.91], [-12.36, 5.01, 21.0], [-8.9, 5.01, 21.0], [-14.15, 7.52, 22.68], [-14.15, 2.49, 22.65], [-10.63, 4.99, 22.73], [-10.52, 2.57, 22.68], [-10.67, 7.48, 22.64], [-8.96, 5.16, 24.53], [-12.43, 4.95, 24.4], [-8.53, 1.55, 25.78], [-12.3, 1.07, 25.11], [-10.87, 3.51, 26.87], [-10.32, 8.52, 25.64], [-0.01, 0.09, 26.52], [-13.46, 7.76, 26.06], [-0.11, 2.89, 28.39], [-11.55, 9.97, 28.41], [-9.19, 6.91, 28.4], [-4.8, 6.02, 41.15], [-4.39, 3.86, 40.4], [-6.56, 4.43, 39.71], [-4.38, 3.89, 38.12], [-6.54, 4.46, 37.35], [-4.84, 5.94, 36.62], [-6.55, 4.45, 35.04], [-4.84, 5.94, 34.32], [-4.44, 3.78, 33.54], [-4.83, 5.95, 31.96], [-4.43, 3.8, 31.26], [-6.59, 4.39, 30.5], [-7.38, 8.76, 41.15], [-6.97, 6.6, 40.4], [-9.14, 7.17, 39.71], [-6.95, 6.62, 38.12], [-9.12, 7.2, 37.35], [-7.42, 8.68, 36.62], [-9.13, 7.19, 35.04], [-7.42, 8.68, 34.32], [-7.01, 6.51, 33.6], [-7.4, 8.7, 31.95], [-7.02, 6.5, 31.37], [-9.15, 7.12, 30.51], [-6.09, 2.38, 41.15], [-5.68, 0.22, 40.4], [-7.85, 0.79, 39.71], [-5.66, 0.24, 38.12], [-7.83, 0.82, 37.35], [-6.13, 2.3, 36.62], [-7.83, 0.82, 35.04], [-6.13, 2.29, 34.3], [-5.72, 0.13, 33.55], [-6.11, 2.29, 31.92], [-5.69, 0.14, 31.26], [-7.87, 0.72, 30.51], [-11.24, 7.84, 41.15], [-10.84, 5.69, 40.4], [-13.0, 6.26, 39.71], [-10.82, 5.71, 38.12], [-12.98, 6.29, 37.35], [-11.28, 7.77, 36.62], [-12.98, 6.29, 35.04], [-11.29, 7.77, 34.3], [-10.87, 5.61, 33.55], [-11.3, 7.78, 31.91], [-10.89, 5.63, 31.27], [-13.04, 6.24, 30.51], [-9.96, 1.47, 41.15], [-9.55, 9.33, 40.4], [-11.71, 9.9, 39.71], [-9.53, 9.35, 38.12], [-11.69, 9.93, 37.35], [-9.99, 1.39, 36.62], [-11.7, 9.93, 35.04], [-10.0, 1.39, 34.31], [-9.58, 9.25, 33.57], [-9.98, 1.42, 31.96], [-9.56, 9.26, 31.31], [-11.71, 9.89, 30.53], [-8.67, 5.11, 41.15], [-8.26, 2.95, 40.4], [-10.42, 3.52, 39.71], [-8.24, 2.98, 38.12], [-10.4, 3.55, 37.35], [-8.7, 5.03, 36.62], [-10.41, 3.55, 35.04], [-8.72, 5.02, 34.3], [-8.29, 2.87, 33.55], [-8.74, 5.02, 31.92], [-8.29, 2.86, 31.29], [-10.45, 3.47, 30.5], [-0.94, 6.93, 41.15], [-0.53, 4.78, 40.4], [-2.69, 5.35, 39.71], [-0.51, 4.8, 38.12], [-2.67, 5.38, 37.35], [-0.97, 6.85, 36.62], [-2.67, 5.37, 35.04], [-0.97, 6.86, 34.31], [-0.56, 4.7, 33.57], [-0.97, 6.89, 31.96], [-0.56, 4.75, 31.31], [-2.73, 5.32, 30.54], [-13.82, 0.56, 41.15], [-13.41, 8.42, 40.4], [-1.4, 8.99, 39.71], [-13.4, 8.44, 38.12], [-1.38, 9.02, 37.35], [-13.86, 0.48, 36.62], [-1.38, 9.03, 35.04], [-13.86, 0.48, 34.32], [-13.45, 8.36, 33.55], [-13.84, 0.53, 31.93], [-13.45, 8.4, 31.28], [-1.44, 8.95, 30.54], [-12.53, 4.2, 41.15], [-12.13, 2.04, 40.4], [-0.12, 2.61, 39.71], [-12.11, 2.06, 38.12], [-0.1, 2.64, 37.35], [-12.57, 4.12, 36.62], [-0.1, 2.64, 35.04], [-12.57, 4.13, 34.31], [-12.16, 1.97, 33.58], [-12.56, 4.18, 31.95], [-12.15, 2.0, 31.32], [-0.12, 2.62, 30.51], [-3.51, 9.67, 41.15], [-3.11, 7.51, 40.4], [-5.27, 8.08, 39.71], [-3.09, 7.53, 38.12], [-5.25, 8.11, 37.35], [-3.55, 9.59, 36.62], [-5.25, 8.11, 35.04], [-3.55, 9.6, 34.31], [-3.14, 7.44, 33.62], [-3.52, 9.65, 31.95], [-3.16, 7.46, 31.39], [-5.3, 7.99, 30.57], [-2.22, 3.29, 41.15], [-1.82, 1.13, 40.4], [-3.98, 1.7, 39.71], [-1.8, 1.15, 38.12], [-3.96, 1.73, 37.35], [-2.26, 3.21, 36.62], [-3.97, 1.73, 35.03], [-2.27, 3.21, 34.3], [-1.84, 1.06, 33.54], [-2.27, 3.25, 31.93], [-1.82, 1.1, 31.26], [-4.0, 1.64, 30.48]], "relaxed_positions_A": [[-5.33, 5.02, 6.85], [-1.76, 5.01, 6.86], [-7.09, 7.34, 8.71], [-7.09, 2.68, 8.7], [-3.55, 5.01, 8.48], [-3.55, 2.56, 8.56], [-3.54, 7.46, 8.56], [-1.85, 5.01, 10.3], [-5.24, 5.01, 10.3], [-1.71, 0.0, 10.35], [-5.38, 10.02, 10.34], [-3.54, 2.52, 12.09], [-3.54, 7.5, 12.09], [-7.09, 0.0, 12.1], [-7.09, 7.58, 12.11], [-7.08, 2.45, 12.12], [-5.36, 10.02, 13.82], [-1.73, 10.02, 13.82], [-5.27, 5.01, 13.91], [-1.82, 5.01, 13.91], [-7.09, 7.52, 15.64], [-7.09, 2.51, 15.64], [-3.54, 5.01, 15.64], [-3.54, 2.57, 15.64], [-3.54, 7.45, 15.64], [-1.82, 5.01, 17.37], [-5.27, 5.01, 17.37], [-1.73, 10.02, 17.46], [-5.36, 10.02, 17.46], [-3.54, 2.51, 19.18], [-3.54, 7.52, 19.18], [-7.09, 0.0, 19.18], [-7.09, 7.58, 19.18], [-7.09, 2.44, 19.18], [-5.36, 0.0, 20.91], [-1.73, 0.0, 20.91], [-5.27, 5.01, 21.0], [-1.82, 5.01, 21.0], [-7.11, 7.38, 22.49], [-7.08, 2.55, 22.84], [-3.54, 5.03, 22.74], [-3.55, 2.61, 22.82], [-3.57, 7.48, 22.59], [-1.84, 5.17, 24.51], [-5.27, 5.14, 24.5], [-1.53, 0.07, 24.42], [-4.93, 1.09, 26.39], [-3.46, 3.78, 27.25], [-3.71, 8.12, 25.73], [-7.07, 0.21, 27.35], [-7.04, 8.42, 25.5], [-6.67, 4.11, 28.37], [-5.43, 7.67, 28.44], [-1.84, 8.47, 28.46], [-12.41, 5.02, 6.85], [-8.85, 5.01, 6.86], [-14.17, 7.34, 8.71], [-0.0, 2.68, 8.7], [-10.63, 5.01, 8.48], [-10.64, 2.56, 8.56], [-10.63, 7.46, 8.56], [-8.94, 5.01, 10.3], [-12.33, 5.01, 10.3], [-8.8, 0.0, 10.35], [-12.47, 10.02, 10.34], [-10.63, 2.52, 12.09], [-10.63, 7.5, 12.09], [-14.17, 0.0, 12.1], [-0.01, 7.58, 12.11], [-14.17, 2.45, 12.12], [-12.45, 10.02, 13.82], [-8.81, 10.02, 13.82], [-12.36, 5.01, 13.91], [-8.9, 5.01, 13.91], [0.0, 7.52, 15.64], [0.0, 2.51, 15.64], [-10.63, 5.01, 15.64], [-10.63, 2.57, 15.64], [-10.63, 7.45, 15.64], [-8.9, 5.01, 17.37], [-12.36, 5.01, 17.37], [-8.81, 10.02, 17.46], [-12.45, 10.02, 17.46], [-10.63, 2.51, 19.18], [-10.63, 7.52, 19.18], [0.0, 0.0, 19.18], [0.0, 7.58, 19.18], [0.0, 2.44, 19.18], [-12.45, 0.0, 20.91], [-8.81, 0.0, 20.91], [-12.36, 5.01, 21.0], [-8.9, 5.01, 21.0], [-14.17, 7.55, 22.71], [-14.16, 2.49, 22.68], [-10.64, 4.99, 22.74], [-10.52, 2.57, 22.65], [-10.67, 7.46, 22.64], [-8.95, 5.15, 24.5], [-12.41, 4.94, 24.4], [-8.54, 1.55, 25.77], [-12.3, 1.04, 25.06], [-10.9, 3.44, 26.94], [-10.33, 8.5, 25.68], [-0.01, 0.08, 26.49], [-13.48, 7.75, 25.97], [-0.12, 2.91, 28.35], [-11.58, 9.96, 28.37], [-9.2, 6.89, 28.37], [-4.76, 6.12, 41.15], [-4.36, 3.96, 40.41], [-6.52, 4.53, 39.71], [-4.34, 3.98, 38.13], [-6.5, 4.56, 37.35], [-4.8, 6.04, 36.62], [-6.54, 4.49, 35.04], [-4.82, 5.98, 34.32], [-4.41, 3.81, 33.53], [-4.86, 5.91, 31.94], [-4.44, 3.76, 31.25], [-6.61, 4.35, 30.5], [-7.34, 8.85, 41.15], [-6.93, 6.69, 40.41], [-9.1, 7.27, 39.71], [-6.91, 6.72, 38.13], [-9.08, 7.3, 37.35], [-7.38, 8.77, 36.62], [-9.11, 7.23, 35.03], [-7.4, 8.72, 34.32], [-6.98, 6.55, 33.57], [-7.42, 8.66, 31.92], [-7.03, 6.47, 31.35], [-9.16, 7.08, 30.5], [-6.05, 2.48, 41.15], [-5.64, 0.32, 40.41], [-7.81, 0.89, 39.71], [-5.63, 0.34, 38.13], [-7.79, 0.92, 37.35], [-6.09, 2.4, 36.62], [-7.82, 0.86, 35.05], [-6.11, 2.34, 34.29], [-5.69, 0.17, 33.53], [-6.14, 2.28, 31.91], [-5.71, 0.11, 31.26], [-7.9, 0.69, 30.52], [-11.21, 7.94, 41.15], [-10.8, 5.78, 40.41], [-12.96, 6.35, 39.71], [-10.78, 5.81, 38.13], [-12.94, 6.38, 37.35], [-11.24, 7.86, 36.62], [-12.97, 6.33, 35.04], [-11.27, 7.81, 34.29], [-10.85, 5.64, 33.53], [-11.3, 7.75, 31.9], [-10.89, 5.59, 31.27], [-13.04, 6.21, 30.51], [-9.92, 1.56, 41.15], [-9.51, 9.43, 40.41], [-11.67, 10.0, 39.71], [-9.49, 9.45, 38.13], [-11.65, 10.03, 37.35], [-9.95, 1.48, 36.62], [-11.69, 9.97, 35.04], [-9.98, 1.43, 34.32], [-9.56, 9.29, 33.54], [-10.01, 1.38, 31.95], [-9.58, 9.23, 31.29], [-11.72, 9.85, 30.52], [-8.63, 5.21, 41.15], [-8.22, 3.05, 40.41], [-10.39, 3.62, 39.71], [-8.2, 3.07, 38.13], [-10.37, 3.65, 37.35], [-8.67, 5.13, 36.62], [-10.4, 3.59, 35.05], [-8.7, 5.06, 34.29], [-8.27, 2.9, 33.53], [-8.75, 5.0, 31.9], [-8.31, 2.83, 31.27], [-10.47, 3.44, 30.54], [-0.9, 7.03, 41.15], [-0.49, 4.87, 40.41], [-2.65, 5.44, 39.71], [-0.47, 4.9, 38.13], [-2.63, 5.47, 37.35], [-0.93, 6.95, 36.62], [-2.66, 5.41, 35.05], [-0.95, 6.9, 34.31], [-0.54, 4.74, 33.54], [-0.99, 6.86, 31.95], [-0.57, 4.71, 31.29], [-2.74, 5.29, 30.54], [-13.78, 0.65, 41.15], [-13.38, 8.52, 40.41], [-1.37, 9.09, 39.71], [-13.36, 8.54, 38.13], [-1.35, 9.12, 37.35], [-13.82, 0.57, 36.62], [-1.37, 9.07, 35.04], [-13.84, 0.52, 34.3], [-13.43, 8.38, 33.53], [-13.86, 0.49, 31.89], [-13.46, 8.35, 31.28], [-1.47, 8.9, 30.53], [-12.49, 4.3, 41.15], [-12.09, 2.14, 40.41], [-0.08, 2.71, 39.71], [-12.07, 2.16, 38.13], [-0.06, 2.74, 37.35], [-12.53, 4.22, 36.62], [-0.09, 2.68, 35.04], [-12.56, 4.16, 34.31], [-12.13, 2.01, 33.55], [-12.58, 4.14, 31.94], [-12.16, 1.97, 31.29], [-0.14, 2.59, 30.51], [-3.47, 9.76, 41.15], [-3.07, 7.61, 40.41], [-5.23, 8.18, 39.71], [-3.05, 7.63, 38.13], [-5.21, 8.21, 37.35], [-3.51, 9.68, 36.62], [-5.24, 8.15, 35.04], [-3.53, 9.64, 34.31], [-3.11, 7.47, 33.59], [-3.55, 9.6, 31.93], [-3.17, 7.41, 31.36], [-5.31, 7.97, 30.56], [-2.19, 3.39, 41.15], [-1.78, 1.23, 40.41], [-3.94, 1.8, 39.71], [-1.76, 1.25, 38.13], [-3.92, 1.83, 37.35], [-2.22, 3.31, 36.62], [-3.95, 1.78, 35.04], [-2.24, 3.26, 34.3], [-1.82, 1.1, 33.52], [-2.28, 3.22, 31.92], [-1.84, 1.05, 31.25], [-4.01, 1.61, 30.49]], "largest_force_eV_per_A": 0.018}, "notes_on_the_results": {"known_limit": "An outer plane is only partly filled on Rb₂SnCl₆(110) (which keeps Cl₂ of a plane of Cl₄). Such a face's bare levels may be far from a real surface's, and so may the line-up where the crystals hardly bond. The crystals have begun to react or mix, which the values include, where atoms have lost at least half of their shortest bonds to their own crystal and are bonded to the other: 5 Cl of Rb₂SnCl₆ (from Sn to Si). Against measurements of liquid metals on crystals with a gap, this method's works of separation did worse than predicting no change. They are those of ideal, clean faces, and can be many times the measured ones, above all on diamond, SiC and nitrides. Our DFT code often warns that a k-mesh, which is shifted off Γ, lacks the crystal's symmetry. For 107 bulk crystals with that warning, the HSE06 gaps were within 0.1 eV of VASP's. Its effect on the slabs is untested.", "warnings": ["The Fermi level has reached r²SCAN's own conduction band, whose carriers hold it back, so the barriers are less sure. The edges are read just behind the relaxed atoms.", "The interface has rearranged, moving an atom of Cl in Rb₂SnCl₆ by 3.2 Å. The work includes that, and another search could end elsewhere."]}, "run_times": ["structure search with the learned potential PET-MAD and D3 (240 atoms): 554 s on 16 vCPUs (AMD EPYC).", "r²SCAN+rVV10 potentials and edges of a bulk crystal in our DFT code (9 atoms): 10 s on 16 vCPUs (AMD EPYC).", "HSE06 band edges of a bulk crystal in our DFT code (9 atoms): 7 s on 16 vCPUs (AMD EPYC).", "r²SCAN+rVV10 relaxation of a slab in our DFT code, 3 runs (108 to 240 atoms): 86 to 1,136 s each on 16 vCPUs (AMD EPYC, Intel Xeon).", "r²SCAN+rVV10 single point of a slab in our DFT code (240 atoms): 210 s on 60 vCPUs (Intel Xeon).", "r²SCAN+rVV10 single point of a slab in our DFT code, 2 runs (108 to 132 atoms): 46 to 61 s each on 16 vCPUs (AMD EPYC)."]}